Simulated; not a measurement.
{"series": "The ideal strength of fluorite-type crystals in uniaxial strain normal to (1 1 1)", "what_changes": "the crystal", "about": "These values are gathered from the members' own records, and the series may have further members that aren't given here. A pair of members is compared in the methods that have both. The methods disagree on it if two put it in opposite orders, each by more than any stated margin, and it's otherwise too close to tell if one is within that margin. Signs are counted likewise. A percentage is null where the mean size is within the margin. Agreement between methods doesn't show that they're right.", "quantities": [{"quantity": "the peak stress, in GPa", "methods_and_checks": ["The ideal strength is the first peak of the true stress against the engineering strain, along a path that keeps the cell's periodicity and the symmetry that the load leaves. It is an upper bound for a crystal with no defects, and real ones usually fail far below it. Each functional followed its own path in VASP 6.6.1 (a patched build). Values of this sort haven't been checked against measurements."], "members": [{"member": "fluorite-type CoSi2", "note": "In r²SCAN the path becomes unstable at about 24.6% strain and 35.5 GPa, which is 90% of its highest stress, by a soft phonon at q = (1, 0, 0). Beyond that the crystal would leave this path. It may fail there, or turn into a less symmetric form that carries more, which wasn't followed.", "r2SCAN": 39.4, "PBEsol": 33.4, "RPBE": 31.4}, {"member": "fluorite-type PtAl2", "r2SCAN": 22.7, "PBEsol": 21.6, "RPBE": 19.1}], "agreement": {"margin": 0.2, "all methods": {"on_each_member's_sign": {"agree": 2, "disagree": 0}, "on_each_pair's_order": {"agree": 1, "disagree": 0}}, "PBEsol against r2SCAN": {"on_each_member's_sign": {"agree": 2, "disagree": 0}, "on_each_pair's_order": {"agree": 1, "disagree": 0}, "mean_difference": -3.55, "mean_absolute_difference_as_percent_of_the_mean_size": 11.4, "mean_absolute_difference_in_changes_between_members_as_percent_of_their_mean_size": 29.3}, "RPBE against r2SCAN": {"on_each_member's_sign": {"agree": 2, "disagree": 0}, "on_each_pair's_order": {"agree": 1, "disagree": 0}, "mean_difference": -5.8, "mean_absolute_difference_as_percent_of_the_mean_size": 18.7, "mean_absolute_difference_in_changes_between_members_as_percent_of_their_mean_size": 26.3}}}, {"quantity": "the strain at the peak, in per cent", "methods_and_checks": ["The ideal strength is the first peak of the true stress against the engineering strain, along a path that keeps the cell's periodicity and the symmetry that the load leaves. It is an upper bound for a crystal with no defects, and real ones usually fail far below it. Each functional followed its own path in VASP 6.6.1 (a patched build). Values of this sort haven't been checked against measurements."], "members": [{"member": "fluorite-type CoSi2", "note": "In r²SCAN the path becomes unstable at about 24.6% strain and 35.5 GPa, which is 90% of its highest stress, by a soft phonon at q = (1, 0, 0). Beyond that the crystal would leave this path. It may fail there, or turn into a less symmetric form that carries more, which wasn't followed.", "r2SCAN": 33.8, "PBEsol": 24.0, "RPBE": 28.5}, {"member": "fluorite-type PtAl2", "r2SCAN": 21.0, "PBEsol": 21.0, "RPBE": 19.8}], "agreement": {"margin": 2.0, "all methods": {"on_each_member's_sign": {"agree": 2, "disagree": 0}, "on_each_pair's_order": {"agree": 1, "disagree": 0}}, "PBEsol against r2SCAN": {"on_each_member's_sign": {"agree": 2, "disagree": 0}, "on_each_pair's_order": {"agree": 1, "disagree": 0}, "mean_difference": -4.9, "mean_absolute_difference_as_percent_of_the_mean_size": 17.9, "mean_absolute_difference_in_changes_between_members_as_percent_of_their_mean_size": 76.6}, "RPBE against r2SCAN": {"on_each_member's_sign": {"agree": 2, "disagree": 0}, "on_each_pair's_order": {"agree": 1, "disagree": 0}, "mean_difference": -3.25, "mean_absolute_difference_as_percent_of_the_mean_size": 11.9, "mean_absolute_difference_in_changes_between_members_as_percent_of_their_mean_size": 32.0}}}]}